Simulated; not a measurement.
{"material": "Fm-3m PbS(100) on I-42d CdSnP₂(100)", "family": "junctions of semiconductors and insulators", "design": {"substrate": "CdSnP2", "film": "PbS", "fit": 1}, "method": "One abrupt interface between two stoichiometric slabs in vacuum, at 0 K, with the film strained to the substrate. Indices are on the axes of each space group's standard setting. Each crystal was relaxed beforehand in r²SCAN+rVV10 in VASP. The learned potential PET-MAD ranked its faces and endings, and with D3 chose the arrangement, and but for magnetic metals and some other magnets set the film's thinning and inner displacements and each slab's far face, which DFT holds as they are. r²SCAN+rVV10 in our DFT code (PAW, 480 eV, dipole correction) relaxed up to 6 Å on each side of the interface, and the same atoms of each slab alone, for up to three pairs of endings. The values are those of the pair with the highest work of separation less the cost of its two cuts, which is the potential's less what the bare slabs gain in DFT. Band edges are those of the unstrained bulk crystals in HSE06, plus any spin–orbit shift, lined up by the atoms' potentials in each slab's middle, and followed to the interface along any field there. The spin–orbit shifts of PbS are HSE06's own, on that build. They're how far the whole zone's edges move, against the mean potential, when the coupling is turned on. The spin–orbit shifts of CdSnP₂ are from r²SCAN in VASP.", "check_against_measurements": {"summary": "The valence offsets were compared with published measurements on 103 pairs, whatever face was measured, and the conduction offsets on 40, many of them derived from measured gaps. They were 0.91 and 0.93 eV off (root mean square). Half of the valence offsets were within 0.38 eV, but 19 missed by over 1 eV, and the worst by 3.9 eV. Sorted afterwards, those with a face that is said to be made neutral by a partly filled plane, or with a warning of a field, did no better than predicting no change, and those with a gap of over 6 eV were about 1.2 eV off. The work and the dipole are unchecked. About a fifth of the library was added after this comparison: most of its magnets, ordered alloys and semimetals, every crystal of over 24 atoms, and those with Pr, Nd or a noble gas.", "properties": {"valence offset": {"bar": "missed, with a mean error in a change of 0.92 eV, against a bar of 0.35 and 1.76 for predicting no change", "least_change_taken_as_resolved": "0.95 eV"}, "conduction offset": {"bar": "missed, with a mean error in a change of 0.70 eV, against a bar of 0.35 and 1.42 for predicting no change", "least_change_taken_as_resolved": "0.95 eV"}}}, "known_limit": "Our DFT code often warns that a k-mesh, which is shifted off Γ, lacks the crystal's symmetry. For 107 bulk crystals with that warning, the HSE06 gaps were within 0.1 eV of VASP's. Its effect on the slabs is untested.", "warnings": ["Nothing tests how far the two crystals would react in time, or whether this interface could be grown. Other faces, endings or oxygen contents can give very different values."], "caution": "Some of these results are doubtful; see the notes after them.", "substrate": {"formula": "CdSnP2", "space_group": "I-42d", "lattice_lengths_A": [5.911, 5.911, 11.564], "face": "(100)", "cells_in_the_ending": 1, "outer_planes_before_relaxing": "P₂, Cd₂Sn₂ at 1.5 Å, P₄ at 3.0 Å (the cut goes through a plane of P₄, and leaves it partly filled, with P₂)", "on_the_relaxed_bare_face": "each element's outermost atom lies at a depth of 0.0 Å for P, 1.5 Å for Sn and 1.7 Å for Cd", "hse06_gap_eV": 1.2, "r2scan_rvv10_gap_without_spin_orbit_coupling_eV": 0.82, "spin_orbit_coupling_included": true, "bare_ionisation_energy_eV": 5.47, "bare_electron_affinity_eV": 4.27}, "film": {"formula": "PbS", "space_group": "Fm-3m", "lattice_lengths_A": [5.944, 5.944, 5.944], "face": "(100)", "cells_in_the_ending": 1, "outer_planes_before_relaxing": "PbS, PbS at 3.0 Å", "on_the_relaxed_bare_face": "each element's outermost atom lies at a depth of 0.0 Å for Pb and 0.1 Å for S", "note": "The lattice lengths are the unstrained crystal's, and the bare levels the strained film's.", "hse06_gap_eV": 0.3, "r2scan_rvv10_gap_without_spin_orbit_coupling_eV": 0.59, "spin_orbit_coupling_included": true, "bare_ionisation_energy_eV": 4.31, "bare_electron_affinity_eV": 4.01}, "fit": "4 cells of PbS(100) on 1 of CdSnP₂(100), with [001] along [010], in 68.4 Å² and 128 atoms; the film is strained by −0.5% and −2.7% in the plane and +0.7% along its normal", "values": {"valence_offset_eV": 1.29, "conduction_offset_eV": 0.39, "work_of_separation_J_per_m2": 0.32, "shortest_distance_across_A": 2.93, "interface_dipole_eV": 0.13, "alignment": "a broken gap (type III), with the lower conduction edge in CdSnP₂ and the higher valence edge in PbS"}, "standard_errors": {"valence_offset_eV": 0.2, "conduction_offset_eV": 0.2, "interface_dipole_eV": 0.2}, "definitions": {"valence_offset_eV": "The film's valence edge less the substrate's.", "conduction_offset_eV": "The film's conduction edge less the substrate's.", "work_of_separation_J_per_m2": "The energy to part the interface into two relaxed slabs, with the film still strained.", "shortest_distance_across_A": "The shortest distance between an atom of the substrate and one of the film.", "interface_dipole_eV": "How far joining raises the film's levels against the substrate's, from where a common vacuum level puts them.", "standard_errors": "Rough allowances for tied endings, a field in a slab, charge in r²SCAN's bands or a semimetal's gap on the k-mesh. They aren't statistical, and leave out the method's own error."}, "search": ["the learned potential PET-MAD, with D3's dispersion, relaxed 32 placings, and has a work of separation of 0.40 J/m² for this one", "CdSnP₂ ends, before relaxing and in one cell of its face, in P₂, Cd₂Sn₂ at 1.5 Å, P₄ at 3.0 Å (the cut goes through a plane of P₄, and leaves it partly filled, with P₂)", "PbS ends, before relaxing and in one cell of its face, in PbS, PbS at 3.0 Å"], "other_endings": [], "bonding": "shortest distance across 2.93 Å (Pb–P, the film's atom first); contacts within 1.17 times their covalent radii and 0.7 Å of both atoms' shortest: Pb–P 1.5 per nm² at 2.93 Å", "structure": {"cell_A": [[5.911, 0.0, 0.0], [0.0, 11.564, 0.0], [0.0, 0.0, 60.48]], "symbols": "P P Cd Cd Sn Sn P P P P Cd Cd Sn Sn P P P P Cd Cd Sn Sn P P P P Cd Cd Sn Sn P P P P Cd Cd Sn Sn P P P P Cd Cd Sn Sn P P P P Cd Cd Sn Sn P P P P Cd Cd Sn Sn P P Pb S Pb S Pb S Pb S Pb S Pb S Pb S Pb S Pb S Pb S Pb S Pb S Pb S Pb S Pb S Pb S Pb S Pb S Pb S Pb S Pb S Pb S Pb S Pb S Pb S Pb S Pb S Pb S Pb S Pb S Pb S Pb S", "substrate_atoms": 64, "positions_from_the_learned_potential_A": [[3.88, 8.16, 6.7], [2.32, 9.69, 6.78], [5.4, 2.18, 8.57], [3.31, 6.33, 8.38], [0.06, 8.89, 8.17], [3.44, 0.09, 8.16], [4.55, 10.14, 9.83], [1.64, 1.32, 9.57], [1.31, 7.21, 9.62], [4.41, 4.33, 9.6], [2.92, 8.65, 11.11], [0.1, 0.06, 11.2], [2.9, 2.88, 11.09], [5.89, 5.75, 11.13], [1.48, 4.34, 12.56], [4.48, 7.23, 12.6], [4.39, 1.45, 12.6], [1.48, 10.12, 12.65], [0.0, 2.89, 14.08], [2.96, 5.78, 14.08], [0.0, 8.67, 14.08], [2.96, 0.0, 14.08], [4.43, 10.12, 15.51], [1.52, 1.45, 15.56], [1.43, 7.23, 15.56], [4.43, 4.34, 15.61], [2.96, 8.67, 17.04], [0.0, 0.0, 17.04], [2.96, 2.89, 17.04], [0.0, 5.78, 17.04], [1.48, 4.34, 18.47], [4.48, 7.23, 18.52], [4.39, 1.45, 18.52], [1.48, 10.12, 18.56], [0.0, 2.89, 19.99], [2.96, 5.78, 19.99], [0.0, 8.67, 19.99], [2.96, 0.0, 19.99], [4.43, 10.12, 21.43], [1.52, 1.45, 21.47], [1.43, 7.23, 21.47], [4.43, 4.34, 21.52], [2.96, 8.67, 22.95], [0.0, 0.0, 22.95], [2.96, 2.89, 22.95], [0.0, 5.78, 22.95], [1.48, 4.34, 24.38], [4.48, 7.23, 24.43], [4.39, 1.45, 24.43], [1.48, 10.12, 24.47], [0.03, 2.88, 25.92], [2.83, 5.87, 25.82], [0.05, 8.65, 25.93], [3.0, 11.51, 25.88], [4.45, 10.07, 27.44], [1.67, 1.41, 27.38], [1.29, 7.1, 27.5], [4.33, 4.42, 27.2], [3.36, 8.04, 28.59], [5.63, 0.42, 28.59], [2.92, 3.09, 28.77], [5.38, 5.94, 28.92], [0.67, 3.89, 30.06], [5.02, 2.31, 30.14], [1.55, 1.64, 53.78], [4.51, 1.64, 53.71], [4.51, 1.64, 50.92], [1.55, 1.64, 50.98], [1.55, 1.64, 47.82], [4.5, 1.64, 47.82], [4.5, 1.64, 44.82], [1.55, 1.64, 44.82], [1.55, 1.64, 41.83], [4.5, 1.64, 41.83], [4.5, 1.64, 38.84], [1.55, 1.64, 38.84], [1.56, 1.66, 35.78], [4.52, 1.65, 35.93], [4.53, 1.67, 32.88], [1.52, 1.65, 32.95], [1.55, 7.42, 53.78], [4.51, 7.42, 53.71], [4.51, 7.42, 50.92], [1.55, 7.42, 50.98], [1.55, 7.43, 47.82], [4.5, 7.43, 47.82], [4.5, 7.43, 44.82], [1.55, 7.43, 44.82], [1.55, 7.43, 41.83], [4.5, 7.43, 41.83], [4.5, 7.43, 38.84], [1.55, 7.43, 38.84], [1.56, 7.39, 35.67], [4.51, 7.44, 35.63], [4.52, 7.41, 32.78], [1.54, 7.44, 32.84], [4.5, 4.53, 53.78], [1.56, 4.53, 53.71], [1.55, 4.53, 50.92], [4.51, 4.53, 50.98], [4.5, 4.54, 47.82], [1.55, 4.54, 47.82], [1.55, 4.54, 44.82], [4.5, 4.54, 44.82], [4.5, 4.54, 41.83], [1.55, 4.54, 41.83], [1.55, 4.54, 38.84], [4.5, 4.54, 38.84], [4.51, 4.53, 35.79], [1.54, 4.52, 35.9], [1.47, 4.47, 32.82], [4.57, 4.54, 33.0], [4.5, 10.31, 53.78], [1.56, 10.31, 53.71], [1.55, 10.32, 50.92], [4.51, 10.31, 50.98], [4.5, 10.32, 47.82], [1.55, 10.32, 47.82], [1.55, 10.32, 44.82], [4.5, 10.32, 44.82], [4.5, 10.32, 41.83], [1.55, 10.32, 41.83], [1.55, 10.32, 38.84], [4.5, 10.32, 38.84], [4.51, 10.33, 35.68], [1.56, 10.3, 35.65], [1.53, 10.3, 32.86], [4.54, 10.3, 32.85]], "relaxed_positions_A": [[3.88, 8.16, 6.7], [2.32, 9.69, 6.78], [5.4, 2.18, 8.57], [3.31, 6.33, 8.38], [0.06, 8.89, 8.17], [3.44, 0.09, 8.16], [4.55, 10.14, 9.83], [1.64, 1.32, 9.57], [1.31, 7.21, 9.62], [4.41, 4.33, 9.6], [2.92, 8.65, 11.11], [0.1, 0.06, 11.2], [2.9, 2.88, 11.09], [5.89, 5.75, 11.13], [1.48, 4.34, 12.56], [4.48, 7.23, 12.6], [4.39, 1.45, 12.6], [1.48, 10.12, 12.65], [0.0, 2.89, 14.08], [2.96, 5.78, 14.08], [0.0, 8.67, 14.08], [2.96, 0.0, 14.08], [4.43, 10.12, 15.51], [1.52, 1.45, 15.56], [1.43, 7.23, 15.56], [4.43, 4.34, 15.61], [2.96, 8.67, 17.04], [0.0, 0.0, 17.04], [2.96, 2.89, 17.04], [0.0, 5.78, 17.04], [1.48, 4.34, 18.47], [4.48, 7.23, 18.52], [4.39, 1.45, 18.52], [1.48, 10.12, 18.56], [0.0, 2.89, 19.99], [2.96, 5.78, 19.99], [0.0, 8.67, 19.99], [2.96, 0.0, 19.99], [4.43, 10.12, 21.43], [1.52, 1.45, 21.47], [1.43, 7.23, 21.47], [4.43, 4.34, 21.52], [2.96, 8.67, 22.95], [0.0, 0.0, 22.95], [2.96, 2.89, 22.95], [0.0, 5.78, 22.95], [1.48, 4.34, 24.38], [4.48, 7.23, 24.43], [4.39, 1.45, 24.43], [1.48, 10.12, 24.47], [0.02, 2.88, 25.94], [2.8, 5.9, 25.84], [0.04, 8.67, 25.95], [2.99, 11.5, 25.9], [4.43, 10.07, 27.46], [1.63, 1.41, 27.36], [1.31, 7.15, 27.51], [4.31, 4.42, 27.18], [3.4, 8.0, 28.67], [5.6, 0.43, 28.62], [2.88, 3.1, 28.77], [5.4, 5.92, 28.89], [0.65, 3.89, 30.12], [4.98, 2.33, 30.14], [1.57, 1.65, 53.75], [4.53, 1.65, 53.68], [4.53, 1.66, 50.89], [1.57, 1.65, 50.95], [1.57, 1.66, 47.78], [4.52, 1.66, 47.78], [4.52, 1.66, 44.79], [1.57, 1.66, 44.79], [1.57, 1.66, 41.8], [4.52, 1.66, 41.8], [4.52, 1.66, 38.8], [1.57, 1.66, 38.8], [1.56, 1.66, 35.78], [4.54, 1.66, 35.87], [4.51, 1.66, 32.96], [1.57, 1.66, 32.91], [1.57, 7.43, 53.75], [4.53, 7.43, 53.68], [4.53, 7.44, 50.89], [1.57, 7.43, 50.95], [1.57, 7.44, 47.78], [4.52, 7.44, 47.78], [4.52, 7.44, 44.79], [1.57, 7.44, 44.79], [1.57, 7.44, 41.8], [4.52, 7.44, 41.8], [4.52, 7.44, 38.8], [1.57, 7.44, 38.8], [1.57, 7.42, 35.7], [4.53, 7.45, 35.65], [4.52, 7.42, 32.83], [1.58, 7.45, 32.79], [4.52, 4.54, 53.75], [1.58, 4.54, 53.68], [1.57, 4.55, 50.89], [4.53, 4.54, 50.95], [4.52, 4.55, 47.78], [1.57, 4.55, 47.78], [1.57, 4.55, 44.79], [4.52, 4.55, 44.79], [4.52, 4.55, 41.8], [1.57, 4.55, 41.8], [1.57, 4.55, 38.8], [4.52, 4.55, 38.8], [4.51, 4.54, 35.79], [1.55, 4.54, 35.84], [1.53, 4.53, 32.93], [4.55, 4.56, 32.96], [4.52, 10.32, 53.75], [1.58, 10.33, 53.68], [1.57, 10.33, 50.89], [4.53, 10.33, 50.95], [4.52, 10.33, 47.78], [1.57, 10.33, 47.78], [1.57, 10.33, 44.79], [4.52, 10.33, 44.79], [4.52, 10.33, 41.8], [1.57, 10.33, 41.8], [1.57, 10.33, 38.8], [4.52, 10.33, 38.8], [4.52, 10.33, 35.7], [1.56, 10.32, 35.64], [1.55, 10.33, 32.84], [4.53, 10.32, 32.82]], "largest_force_eV_per_A": 0.017}, "notes_on_the_results": {"warnings": ["CdSnP₂'s bare levels, and so the dipole, are those of its partly filled plane, and may be far from a real surface's. So may the line-up, where the crystals hardly bond.", "Spin–orbit coupling may close or invert PbS's gap, so its edges may be out by a few tenths of an eV.", "In r²SCAN's narrower gaps the two crystals' bands overlap, so charge that passes between them may make the offsets too small.", "The comparison with measurements had no search of the whole zone, and took every spin–orbit shift from r²SCAN, so it doesn't test how the edges of PbS are found here."]}, "run_times": ["structure search with the learned potential PET-MAD and D3 (128 atoms): 226 s on 16 vCPUs (AMD EPYC).", "r²SCAN+rVV10 potentials and edges of a bulk crystal in our DFT code, 2 runs (2 to 8 atoms): 5 to 12 s each on 16 vCPUs (AMD EPYC).", "HSE06 band edges of a bulk crystal in our DFT code, 2 runs (2 to 8 atoms): 8 to 9 s each on 16 vCPUs (AMD EPYC).", "r²SCAN+rVV10 relaxation of a slab in our DFT code, 3 runs (64 to 128 atoms): 28 to 394 s each on 16 vCPUs (AMD EPYC).", "r²SCAN+rVV10 single point of a slab in our DFT code, 3 runs (64 to 128 atoms): 23 to 257 s each on 16 vCPUs (AMD EPYC, Intel Xeon).", "HSE06 band edges of CdSnP₂, at listed points and over the zone, in our DFT code (8 atoms): 16 s on 16 vCPUs (AMD EPYC).", "HSE06 band edges of PbS, at listed points and over the zone, in our DFT code (2 atoms): 9 s on 16 vCPUs (AMD EPYC).", "HSE06 band edges of PbS over the zone, without and with spin–orbit coupling, each started from r²SCAN, in our DFT code (2 atoms): 54 s on 16 vCPUs (Intel Xeon)."]}